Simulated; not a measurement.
{"material": "R-3m Ba₂NF(0001) on R-3m Bi₂Te₃(0001)", "family": "junctions of semiconductors and insulators", "design": {"substrate": "Bi2Te3", "film": "Ba2NF", "fit": 1}, "method": "One abrupt interface between two stoichiometric slabs in vacuum, at 0 K, with the film strained to the substrate. Indices are on the axes of each space group's standard setting. Each crystal was relaxed beforehand in r²SCAN+rVV10 in VASP. The learned potential PET-MAD ranked its faces and endings, and with D3 chose the arrangement, and but for magnetic metals and some other magnets set the film's thinning and inner displacements and each slab's far face, which DFT holds as they are. r²SCAN+rVV10 in our DFT code (PAW, 480 eV, dipole correction) relaxed up to 6 Å on each side of the interface, and the same atoms of each slab alone, for up to three pairs of endings. The values are those of the pair with the highest work of separation less the cost of its two cuts, which is the potential's less what the bare slabs gain in DFT. Band edges are those of the unstrained bulk crystals in HSE06, plus any spin–orbit shift, lined up by the atoms' potentials in each slab's middle, and followed to the interface along any field there. The spin–orbit shifts of Bi₂Te₃ are HSE06's own, on that build. They're how far the whole zone's edges move, against the mean potential, when the coupling is turned on. The spin–orbit shifts of Ba₂NF are from r²SCAN in VASP.", "check_against_measurements": {"summary": "The valence offsets were compared with published measurements on 103 pairs, whatever face was measured, and the conduction offsets on 40, many of them derived from measured gaps. They were 0.91 and 0.93 eV off (root mean square). Half of the valence offsets were within 0.38 eV, but 19 missed by over 1 eV, and the worst by 3.9 eV. Sorted afterwards, those with a face that is said to be made neutral by a partly filled plane, or with a warning of a field, did no better than predicting no change, and those with a gap of over 6 eV were about 1.2 eV off. The work and the dipole are unchecked. About a fifth of the library was added after this comparison: most of its magnets, ordered alloys and semimetals, every crystal of over 24 atoms, and those with Pr, Nd or a noble gas.", "properties": {"valence offset": {"bar": "missed, with a mean error in a change of 0.92 eV, against a bar of 0.35 and 1.76 for predicting no change", "least_change_taken_as_resolved": "0.95 eV"}, "conduction offset": {"bar": "missed, with a mean error in a change of 0.70 eV, against a bar of 0.35 and 1.42 for predicting no change", "least_change_taken_as_resolved": "0.95 eV"}}}, "known_limit": "Our DFT code often warns that a k-mesh, which is shifted off Γ, lacks the crystal's symmetry. For 107 bulk crystals with that warning, the HSE06 gaps were within 0.1 eV of VASP's. Its effect on the slabs is untested.", "warnings": ["Nothing tests how far the two crystals would react in time, or whether this interface could be grown. Other faces, endings or oxygen contents can give very different values."], "caution": "Some of these results are doubtful; see the notes after them.", "substrate": {"formula": "Bi2Te3", "space_group": "R-3m", "lattice_lengths_A": [4.393, 4.393, 31.582], "face": "(0001)", "cells_in_the_ending": 1, "outer_planes_before_relaxing": "Te, Bi at 1.7 Å", "on_the_relaxed_bare_face": "each element's outermost atom lies at a depth of 0.0 Å for Te and 1.7 Å for Bi", "hse06_gap_eV": 0.08, "r2scan_rvv10_gap_without_spin_orbit_coupling_eV": 0.72, "spin_orbit_coupling_included": true, "bare_ionisation_energy_eV": 5.3, "bare_electron_affinity_eV": 5.21}, "film": {"formula": "Ba2NF", "space_group": "R-3m", "lattice_lengths_A": [3.977, 3.977, 19.709], "face": "(0001)", "cells_in_the_ending": 2, "outer_planes_before_relaxing": "F, Ba₂ at 1.8 Å", "on_the_relaxed_bare_face": "each element's outermost atom lies at a depth of 0.0 Å for F, 1.3 Å for Ba and 2.8 Å for N", "note": "The lattice lengths are the unstrained crystal's, and the bare levels the strained film's.", "hse06_gap_eV": 1.84, "r2scan_rvv10_gap_without_spin_orbit_coupling_eV": 1.1, "spin_orbit_coupling_included": true, "bare_ionisation_energy_eV": 3.55, "bare_electron_affinity_eV": 1.71}, "fit": "4 cells of Ba₂NF(0001) on 3 of Bi₂Te₃(0001), with [11-20] along [10-10], in 50.1 Å² and 109 atoms; the film is strained by −4.3% and −4.3% in the plane and +3.7% along its normal", "values": {"valence_offset_eV": null, "conduction_offset_eV": null, "work_of_separation_J_per_m2": 0.42, "shortest_distance_across_A": 3.2, "interface_dipole_eV": null, "alignment": null}, "standard_errors": {"valence_offset_eV": null, "conduction_offset_eV": null, "interface_dipole_eV": null}, "definitions": {"valence_offset_eV": "The film's valence edge less the substrate's.", "conduction_offset_eV": "The film's conduction edge less the substrate's.", "work_of_separation_J_per_m2": "The energy to part the interface into two relaxed slabs, with the film still strained.", "shortest_distance_across_A": "The shortest distance between an atom of the substrate and one of the film.", "interface_dipole_eV": "How far joining raises the film's levels against the substrate's, from where a common vacuum level puts them.", "standard_errors": "Rough allowances for tied endings, a field in a slab, charge in r²SCAN's bands or a semimetal's gap on the k-mesh. They aren't statistical, and leave out the method's own error."}, "search": ["the learned potential PET-MAD, with D3's dispersion, relaxed 32 placings, and has a work of separation of 0.53 J/m² for this one", "Bi₂Te₃ ends, before relaxing and in one cell of its face, in Te, Bi at 1.7 Å", "Ba₂NF(0001) is made neutral by a partly filled outer plane, and ends, before relaxing and in 2 cells of its face, in F, Ba₂ at 1.8 Å"], "other_endings": [], "bonding": "shortest distance across 3.20 Å (F–Te, the film's atom first); contacts within 1.17 times their covalent radii and 0.7 Å of both atoms' shortest: Ba–Te 8.0 per nm² at 3.67–4.10 Å", "structure": {"cell_A": [[0.0, 7.609, 0.0], [-6.59, -3.805, 0.0], [0.0, 0.0, 71.68]], "symbols": "Te Bi Te Bi Te Te Bi Te Bi Te Te Bi Te Bi Te Te Bi Te Bi Te Te Bi Te Bi Te Te Bi Te Bi Te Te Bi Te Bi Te Te Bi Te Bi Te Te Bi Te Bi Te F Ba Ba N N Ba Ba F F Ba Ba N N Ba Ba F F Ba Ba N N Ba Ba F F Ba Ba N N Ba Ba F F Ba Ba N N Ba Ba F F Ba Ba N N Ba Ba F F Ba Ba N N Ba Ba F F Ba Ba N N Ba Ba F", "substrate_atoms": 45, "positions_from_the_learned_potential_A": [[-4.39, 0.0, 7.19], [-2.19, 1.27, 8.9], [-4.39, 2.54, 10.96], [-4.39, 0.0, 13.0], [-2.2, 1.27, 14.72], [-4.39, 2.54, 17.73], [-2.2, 3.8, 19.45], [-2.2, 1.27, 21.49], [-4.39, 2.54, 23.53], [-2.2, 3.8, 25.24], [-2.2, 1.27, 28.26], [-4.39, 2.54, 29.98], [-4.41, -0.01, 32.08], [-2.2, 1.24, 34.09], [-4.42, 2.54, 35.87], [-6.58, -3.8, 7.19], [-4.39, -2.53, 8.9], [-6.59, -1.26, 10.96], [-6.59, -3.8, 13.0], [-4.39, -2.54, 14.72], [-6.59, -1.27, 17.73], [-4.39, -0.0, 19.45], [-4.39, -2.54, 21.49], [-6.59, -1.27, 23.53], [-4.39, -0.0, 25.24], [-4.39, -2.54, 28.26], [-0.0, 2.54, 29.98], [-0.05, 0.02, 32.05], [-4.38, 5.05, 34.0], [-6.51, -1.28, 35.7], [-2.19, 3.81, 7.19], [-6.58, 1.27, 8.9], [-2.19, -1.26, 10.96], [-2.2, 3.8, 13.0], [-0.0, 5.07, 14.72], [-2.2, -1.27, 17.73], [-0.0, -0.0, 19.45], [-0.0, 5.07, 21.49], [-2.2, -1.27, 23.53], [-0.0, -0.0, 25.24], [-6.59, 1.27, 28.26], [-2.2, -1.27, 29.98], [-2.16, 3.8, 32.04], [-0.02, 5.06, 34.08], [-2.27, -1.28, 35.76], [-0.12, 2.55, 64.49], [-4.52, -1.25, 63.08], [-1.23, 4.46, 63.12], [-5.63, 0.66, 61.67], [-2.34, 2.54, 61.36], [-3.44, 0.65, 59.94], [-0.15, 2.56, 60.02], [-1.24, 4.45, 58.05], [-4.54, -1.25, 58.05], [-5.63, 0.65, 56.19], [-2.34, 2.55, 56.19], [-0.14, 2.55, 54.64], [-3.44, 0.65, 54.64], [-4.54, -1.25, 53.09], [-1.24, 4.45, 53.09], [-2.34, 2.55, 51.24], [-5.63, 0.65, 51.24], [-0.14, 2.55, 49.38], [-3.44, 0.65, 49.38], [-1.24, 4.45, 47.83], [-4.54, -1.25, 47.83], [-5.64, 0.65, 46.28], [-2.34, -1.25, 46.28], [-3.44, 0.65, 44.42], [-0.14, 2.55, 44.42], [-1.25, 4.45, 42.39], [-4.5, -1.25, 42.49], [-2.36, -1.25, 40.74], [-5.66, 0.67, 41.14], [-0.08, 6.35, 39.31], [-3.44, 0.64, 39.27], [-1.19, 4.42, 38.11], [-0.12, 6.36, 64.49], [-4.52, 2.55, 63.08], [-1.23, 0.65, 63.12], [-5.63, -3.15, 61.67], [-2.34, -1.26, 61.36], [-3.44, 4.45, 59.94], [-0.15, 6.36, 60.02], [-1.24, 0.65, 58.05], [-4.54, 2.55, 58.05], [-5.63, -3.16, 56.19], [-2.34, -1.25, 56.19], [-0.14, 6.35, 54.64], [-3.44, 4.45, 54.64], [-4.54, 2.55, 53.09], [-1.24, 0.65, 53.09], [-2.34, -1.25, 51.24], [-5.63, -3.16, 51.24], [-0.14, 6.36, 49.38], [-3.44, 4.45, 49.38], [-1.24, 0.65, 47.83], [-4.54, 2.55, 47.83], [-5.64, -3.16, 46.28], [-2.34, 2.55, 46.28], [-3.44, 4.45, 44.42], [-0.14, 6.36, 44.42], [-1.24, 0.63, 42.39], [-4.5, 2.55, 42.49], [-2.37, 2.54, 40.75], [-5.63, -3.15, 41.14], [-0.06, 2.54, 39.36], [-3.43, 4.43, 39.28], [-1.21, 0.67, 38.11]], "relaxed_positions_A": [[-4.39, 0.0, 7.19], [-2.19, 1.27, 8.9], [-4.39, 2.54, 10.96], [-4.39, 0.0, 13.0], [-2.2, 1.27, 14.72], [-4.39, 2.54, 17.73], [-2.2, 3.8, 19.45], [-2.2, 1.27, 21.49], [-4.39, 2.54, 23.53], [-2.2, 3.8, 25.24], [-2.2, 1.27, 28.26], [-4.39, 2.54, 29.98], [-4.4, 0.0, 32.06], [-2.21, 1.24, 34.09], [-4.42, 2.55, 35.86], [-6.58, -3.8, 7.19], [-4.39, -2.53, 8.9], [-6.59, -1.26, 10.96], [-6.59, -3.8, 13.0], [-4.39, -2.54, 14.72], [-6.59, -1.27, 17.73], [-4.39, 0.0, 19.45], [-4.39, -2.54, 21.49], [-6.59, -1.27, 23.53], [-4.39, 0.0, 25.24], [-4.39, -2.54, 28.26], [0.0, 2.54, 29.98], [-0.04, 0.01, 32.03], [-4.39, 5.07, 34.01], [-6.53, -1.27, 35.7], [-2.19, 3.81, 7.19], [-6.58, 1.27, 8.9], [-2.19, -1.26, 10.96], [-2.2, 3.8, 13.0], [0.0, 5.07, 14.72], [-2.2, -1.27, 17.73], [0.0, 0.0, 19.45], [0.0, 5.07, 21.49], [-2.2, -1.27, 23.53], [0.0, 0.0, 25.24], [-6.59, 1.27, 28.26], [-2.2, -1.27, 29.98], [-2.16, 3.8, 32.02], [-0.01, 5.06, 34.07], [-2.28, -1.28, 35.75], [-0.13, 2.55, 64.4], [-4.53, -1.26, 63.0], [-1.24, 4.45, 63.04], [-5.64, 0.65, 61.58], [-2.35, 2.54, 61.27], [-3.45, 0.64, 59.86], [-0.16, 2.55, 59.94], [-1.25, 4.45, 57.96], [-4.55, -1.26, 57.96], [-5.64, 0.64, 56.11], [-2.35, 2.54, 56.11], [-0.15, 2.54, 54.56], [-3.45, 0.64, 54.56], [-4.55, -1.26, 53.01], [-1.25, 4.45, 53.01], [-2.35, 2.55, 51.15], [-5.64, 0.64, 51.15], [-0.15, 2.54, 49.29], [-3.45, 0.64, 49.29], [-1.25, 4.45, 47.74], [-4.55, -1.26, 47.74], [-5.65, 0.64, 46.19], [-2.35, -1.26, 46.19], [-3.45, 0.64, 44.34], [-0.15, 2.55, 44.34], [-1.26, 4.45, 42.4], [-4.49, -1.26, 42.47], [-2.35, -1.26, 40.7], [-5.66, 0.65, 41.13], [-0.07, 6.34, 39.3], [-3.41, 0.65, 39.27], [-1.19, 4.41, 38.07], [-0.13, 6.35, 64.4], [-4.53, 2.55, 63.0], [-1.24, 0.65, 63.04], [-5.64, -3.16, 61.58], [-2.35, -1.27, 61.27], [-3.45, 4.45, 59.86], [-0.16, 6.35, 59.94], [-1.25, 0.64, 57.96], [-4.55, 2.55, 57.96], [-5.64, -3.16, 56.11], [-2.35, -1.26, 56.11], [-0.15, 6.35, 54.56], [-3.45, 4.45, 54.56], [-4.55, 2.54, 53.01], [-1.25, 0.64, 53.01], [-2.35, -1.26, 51.15], [-5.64, -3.16, 51.15], [-0.15, 6.35, 49.29], [-3.45, 4.45, 49.29], [-1.25, 0.64, 47.74], [-4.55, 2.54, 47.74], [-5.65, -3.16, 46.19], [-2.35, 2.54, 46.19], [-3.45, 4.45, 44.34], [-0.15, 6.35, 44.34], [-1.25, 0.63, 42.39], [-4.49, 2.54, 42.47], [-2.34, 2.54, 40.73], [-5.65, -3.17, 41.13], [-0.05, 2.54, 39.37], [-3.41, 4.43, 39.28], [-1.18, 0.67, 38.07]], "largest_force_eV_per_A": 0.015}, "notes_on_the_results": {"warnings": ["Spin–orbit coupling may close or invert Bi₂Te₃'s gap, so its edges may be out by a few tenths of an eV.", "In the slab of Ba₂NF, the elements' potentials have shifted from the bulk's by amounts that differ by 0.28 eV, and their mean places its edges.", "Ba₂NF's bare levels, and so the dipole, are those of its partly filled plane, and may be far from a real surface's. So may the line-up, where the crystals hardly bond.", "The comparison with measurements had no search of the whole zone, and took every spin–orbit shift from r²SCAN, so it doesn't test how the edges of Bi₂Te₃ are found here."], "why_null": "Values of valence_offset_eV, conduction_offset_eV, interface_dipole_eV and alignment that aren't known to be sound are left out."}, "run_times": ["structure search with the learned potential PET-MAD and D3 (109 atoms): 137 s on 16 vCPUs (AMD EPYC).", "r²SCAN+rVV10 potentials and edges of a bulk crystal in our DFT code, 2 runs (4 to 5 atoms): 5 to 7 s each on 16 vCPUs (AMD EPYC).", "HSE06 band edges of a bulk crystal in our DFT code, 2 runs (4 to 5 atoms): 5 to 10 s each on 16 vCPUs (AMD EPYC).", "r²SCAN+rVV10 relaxation of a slab in our DFT code, 3 runs (45 to 109 atoms): 37 to 1,677 s each on 16 vCPUs (AMD EPYC, Intel Xeon).", "r²SCAN+rVV10 single point of a slab in our DFT code, 3 runs (45 to 109 atoms): 23 to 631 s each on 16 vCPUs (AMD EPYC, Intel Xeon).", "HSE06 band edges of Bi₂Te₃, at listed points and over the zone, in our DFT code (5 atoms): 14 s on 16 vCPUs (AMD EPYC).", "HSE06 band edges of Bi₂Te₃ over the zone, without and with spin–orbit coupling, each started from r²SCAN, in our DFT code (5 atoms): 174 s on 16 vCPUs (Intel Xeon).", "HSE06 band edges of Ba₂NF, at listed points and over the zone, in our DFT code (4 atoms): 12 s on 16 vCPUs (Intel Xeon)."]}